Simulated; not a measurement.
{"formula": "RaSrGa4O8", "space_group": "Imm2", "property": "band gap", "method": {"name": "HSE06, without phonons or spin–orbit coupling, but for the values that name the coupling", "program": "dft", "known_error": "In our tests on crystals other than halides to which it gave 4 to 6 eV, HSE06 missed 14 measured band gaps by 0.4 eV on average, nearly always too narrow, and 28 edges of absorption by as much, either way."}, "notes": ["The change that spin–orbit coupling makes to the gap is from HSE06 made self-consistent with it.", "Coordinates of k are in the reciprocal axes of the conventional cell.", "The remaining notes are on the crystal's structure and ground state.", "Nearly all the compounds of Ra from which the hull is built are copies of like elements' compounds, so a missing competing phase is likelier than usual."], "structure": {"cell": {"a": 8.526, "b": 9.352, "c": 5.238}, "sites": [["Ra", "2a", 0, 0, 0], ["Sr", "2b", 0, 0.5, 0.43], ["Ga", "8e", 0.2049, 0.3324, 0.9541], ["O", "4c", 0.2053, 0, 0.5683], ["O", "4d", 0, 0.3238, 0.0643], ["O", "8e", 0.2103, 0.3287, 0.6023]], "relaxed_in": "r²SCAN", "starting_structure": "a guess, made by putting other elements into another crystal's structure, with its cell estimated from like compounds, by learned potentials and a fit to DFT's volumes"}, "values": {"band_gap_eV": 4.83, "gap_type": "direct", "valence_top_at": "Γ", "conduction_bottom_at": "Γ", "least_direct_gap_eV": 4.83, "band_gap_with_spin_orbit_eV": 4.8, "least_direct_gap_with_spin_orbit_eV": 4.8}, "ground_state": {"method": "r²SCAN", "program": "dft", "energy_above_hull_meV_per_atom": 0, "band_gap_eV": 3.77, "band_gap_with_spin_orbit_eV": 3.75, "magnetic_order": "none"}, "notes_on_the_results": {"notes": ["The valence bands are as high at a point near k = (0, 0.25, 0), to within 0.01 eV."]}, "run_times": {"this_property": ["HSE06 single point with band energies, 2 runs (14 atoms): 13 s (24 k-points, bands at 1 k-point) and 17 s (32 k-points, bands at 2 k-points) on 16 vCPUs (AMD EPYC).", "HSE06+SOC single point with band energies (14 atoms, 24 k-points, bands at 1 k-point): 5.3 min on 32 vCPUs (Intel Xeon).", "Together these used 3.0 vCPU-hours."]}}